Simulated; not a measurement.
{"property": "local vibrational modes of a defect", "host": "rock-salt MgO", "formula": "MgO", "defect": "B on a site of Mg paired with Ti on a site of Mg", "symbol": "B_Mg–Ti_Mg", "charge": "-1", "space_group_of_the_host": "Fm-3m", "series": ["Local modes of B on a site of Mg paired with another defect, in rock-salt MgO", "Local modes of B_Mg–Ti_Mg in rock-salt MgO, by charge", "Local modes of B_Mg–Ti_Mg(-1) across hosts"], "method": "Every value is calculated by DFT, and not measured, in the plane-wave PAW program VASP 6.6.1, and is in the meta-GGA r²SCAN unless it's under another method's name. The cell has 78 sites, on the lattice of r²SCAN in our DFT code, with one mean-value k-point, a cutoff of 500 eV and the PAW files B_GW, Mg, O_GW_new and Ti_sv_GW. Its charge has a uniform background, and its forces no correction for that. Each run began with a rough one in PBEsol, from neutral atoms, whose mismatch in charge can set off a BRMIX warning there. The form and spin that it starts from were the lowest at this charge in HSE06, in a search of many sites, shapes and spins in our DFT code, on an earlier build, in which this charge is stable for some Fermi levels. That leaves out states whose carrier spreads into the host's bands. Such a search misses a lower form in about 4% of cases. r²SCAN relaxed that start, and moved the light atom (B#1) by ±0.02 Å along three axes. The other force constants began as the perfect supercell's in r²SCAN, with guessed springs for new bonds. Those that a local mode needs were then calculated, by further moves along it, until at least 95% of it lay along calculated moves. That analysis is by our own code. To compare methods, the screened hybrid HSE06 and the GGAs PBEsol and RPBE were each set to relax the defect in that cell, and to move it there along the highest of those modes, up to three (only the highest of a degenerate set), allowing for a small change in their shape. All keep that one lattice. Each method's own would change its values. There is no dispersion term, spin–orbit coupling, temperature or zero-point expansion of the lattice.", "lab_check": "For modes of heavier atoms, r²SCAN passed a check against 45 measured lines in semiconductors, with none in an oxide. It found no mode for one. Its harmonic values of the rest were 2.0% off on average and 9% at worst, and its changes between defects in one host were 8% off, with the right sign in 269 of the 270 that were over 3%. HSE06 was about 2% off, and PBEsol and RPBE 3 to 4% too low. Over both H and heavier atoms, 45 isotope shifts were 4.6% off. Most of the measured lines were read in abstracts, reviews and tables, and no mode in a gap of the host's bands was among them.", "known_error": "In 95 defects in oxides, nitrides and other crystals with wide gaps, a cell of about twice this size changed local modes by 0.5% on average and 2.6% at most, but for one that relaxed otherwise. A 2×2×2 k-mesh changed those of about 120 defects by 0.2% on average and 3% at most. Harder PAW files at 950 eV changed 115 defects' modes by 0.5% on average and 7% at most. Moving every atom changed three defects' by at most 0.2%. A mode near a band's edge can count as local in one cell and not in another, and one can be missed if it's weakly localised, above all in a gap, or if it lies mostly on a displaced neighbour. Under 1,000 cm⁻¹ HSE06's values, which come from its forces, are now and then rough. ", "definitions": "A local mode here lies outside the perfect crystal's phonon bands (over 1% above their top, or in a gap and 2.5% clear of them), and has at least 30% of its kinetic energy on the light atoms and their neighbours. The defect's other atoms may have modes of their own, which are given apart, and only where they were calculated and lie over 2% above the bands. The point group is that of the atoms within about 3 Å of the defect, to 0.05 Å. Modes that it makes degenerate are given as one, at their mean, since the cell's shape and its k-points can split them, and can lower the point group too. Wavenumbers are harmonic unless they're called anharmonic, and are for each element's commonest isotope. Whether a mode shows in infrared absorption or Raman scattering isn't calculated. A light atom's force constants and own wavenumbers are with every other atom held, along its three principal axes, and aren't lines of a spectrum. Its quartiles are those of the wavenumbers among which its kinetic energy along that axis is shared once all atoms move. Inside the host's bands these are rough, since they rest mostly on the perfect crystal's force constants, and are no sharp lines. A small v is a vacancy.", "notes": ["In the search this charge was stable over less than 0.15 eV of Fermi levels in HSE06, so it may not occur in equilibrium.", "In the run with a net spin of 0 μB the energy stopped changing before the density was self-consistent, so that energy is rough."], "structure_in_r²SCAN": {"shape": "One Ti lies on a 6-fold site of Mg, with 6 O at 2.09 to 2.28 Å and 1 B at 2.11 Å. One B lies between the sites, with 1 O at 1.37 Å, 1 Ti at 2.11 Å and 2 Mg at 2.47 to 2.48 Å. A 6-fold site of Mg is empty, 2.86 Å from the Ti and 1.00 Å from the B. Those two atoms are 2.11 Å apart.", "point_group": "Cs", "atoms_Å": {"B#1": "0.000 0.000 0.000", "O#2": "1.316 0.014 0.395", "Ti#3": "1.000 0.002 -1.860", "Mg#4": "1.088 -2.211 0.227", "Mg#5": "1.095 2.218 0.229"}, "largest_force_left_eV/Å": 0.007}, "electrons_in_r²SCAN": {"net_spin_μB": 2, "moments_in_the_atoms'_spheres_μB": {"B#1": 0.28, "Ti#3": 1.01}, "least_gap_within_one_spin_at_the_k_point_eV": 1.23, "energies_of_other_net_spins_above_it_unrelaxed_eV": {"0 μB, with every electron paired (opposed spins weren't tried, and may lie lower)": 1.05, "4 μB": 1.38}}, "top_of_the_host's_phonon_bands_in_r²SCAN": "703 cm⁻¹, from the force constants of a perfect cell of 160 sites. Those lack the long-range field of the longest longitudinal optical waves, which may lie higher, or in a gap. Without that field a gap among the optical bands can also close, and a mode in it then isn't listed.", "local_modes": [{"r²SCAN_wavenumber_cm⁻¹": 1062, "degeneracy": 1, "lies": "51% above the host's phonon bands", "motion": "It mainly stretches O#2–B#1.", "shares_of_its_kinetic_energy": {"B#1": 0.52, "O#2": 0.45}, "moves_for_a_longest_of_1": {"B#1": "-0.98 -0.01 -0.20", "O#2": "0.73 0.01 0.26", "Ti#3": "0.01 0.00 -0.06", "Mg#4": "-0.02 -0.05 -0.01", "Mg#5": "-0.02 0.05 -0.01"}, "changes_of_bonds_with_those_moves": {"B#1–O#2": 1.77, "B#1–Ti#3": 0.34, "B#1–Mg#4": 0.47, "B#1–Mg#5": 0.49}, "direction_of_B#1's_move": "11° from a ⟨100⟩ direction", "isotopes_in_r²SCAN": [{"change": "¹⁰B in place of ¹¹B at B#1", "wavenumber_cm⁻¹": 1089, "shift_cm⁻¹": 27.0}, {"change": "¹⁸O in place of ¹⁶O at O#2", "wavenumber_cm⁻¹": 1035, "shift_cm⁻¹": -26.7}], "by_method_cm⁻¹": {"r²SCAN": 1062, "HSE06": 1137, "PBEsol": 1014, "RPBE": 1000}, "methods'_range_as_%_of_their_mean": 13.1}], "light_atoms_in_r²SCAN": [{"atom": "B#1", "neighbours_Å": {"O#2": 1.374, "Ti#3": 2.112, "Mg#4": 2.474, "Mg#5": 2.485}, "principal_axes": [{"axis": "-0.98 -0.01 -0.18", "force_constant_eV/Å²": 26.1, "own_wavenumber_cm⁻¹": 803, "quartiles_cm⁻¹": [320, 1060, 1060]}, {"axis": "-0.18 -0.02 0.98", "force_constant_eV/Å²": 9.33, "own_wavenumber_cm⁻¹": 480, "quartiles_cm⁻¹": [430, 510, 540]}, {"axis": "0.02 -1.00 -0.01", "force_constant_eV/Å²": 6.44, "own_wavenumber_cm⁻¹": 399, "quartiles_cm⁻¹": [320, 380, 450]}]}], "bonds_by_method_Å": {"B#1–O#2": {"r²SCAN": 1.374, "HSE06": 1.347, "PBEsol": 1.394, "RPBE": 1.4}}, "host_crystal": {"primitive_cell_Å": ["2.1019 -2.1019 0.0000", "-2.1019 0.0000 -2.1019", "2.1019 2.1019 0.0000"], "supercell_matrices": {"78 sites": [[-1, 3, 1], [1, 3, 4], [4, 3, 2]]}}, "run_times": ["r²SCAN relaxation, force constants and local modes, in VASP, in the small cell (78 atoms): 1,265 s on 16 vCPUs (AMD EPYC).", "HSE06 relaxation and displacements, in VASP, in the small cell (78 atoms): 4,463 s on 32 vCPUs (AMD EPYC).", "PBEsol relaxation and displacements, in VASP, in the small cell (78 atoms): 429 s on 16 vCPUs (AMD EPYC).", "RPBE relaxation and displacements, in VASP, in the small cell (78 atoms): 322 s on 16 vCPUs (AMD EPYC).", "r²SCAN single point at another spin, in VASP, in the small cell, 2 runs (78 atoms): 229 to 243 s each on 16 vCPUs (Intel Xeon)."]}